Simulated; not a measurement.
{"material": "Fm-3m YSe(100) on I4/mmm Ba₃In₂O₆(001)", "family": "metals on semiconductors and insulators", "design": {"substrate": "Ba3In2O6", "film": "YSe", "fit": 1}, "method": "One abrupt interface between two stoichiometric slabs in vacuum, at 0 K, with the film strained to the substrate. Indices are on the axes of each space group's standard setting. Each crystal was relaxed beforehand in r²SCAN+rVV10 in VASP. The learned potential PET-MAD ranked its faces and endings, and with D3 chose the arrangement, and but for magnetic metals and some other magnets set the film's thinning and inner displacements and each slab's far face, which DFT holds as they are. r²SCAN+rVV10 in our DFT code (PAW, 480 eV, dipole correction) relaxed up to 6 Å on each side of the interface, and the same atoms of each slab alone, for up to three pairs of endings. The values are those of the pair with the highest work of separation less the cost of its two cuts, which is the potential's less what the bare slabs gain in DFT. Band edges are those of the unstrained bulk crystals in HSE06, plus any spin–orbit shift from r²SCAN in VASP, lined up by the atoms' potentials in each slab's middle, and followed to the interface along any field there.", "check_against_measurements": {"summary": "The barriers were compared with published measurements on 249 pairs, whatever face was measured and with a pair's two barriers related by its measured gap, and were 0.45 eV off for electrons and 0.53 for holes (root mean square), with the largest misses on wide gaps. Their differences between two substrates under one metal beat predicting none, though for electrons only narrowly without the gaps of over 5 eV, but those between two metals on one substrate didn't: they were 0.44 eV off against 0.38, though 70% of those measured at 0.2 eV or more had the right sign. The works were compared with those of 62 pairs, mostly from liquid drops on ceramics or glass and then raised by 28% (the median by which the solid metals' calculated surface energies exceed their liquids' measured surface tensions), and were 0.76 J/m² too high on average, most of all on nitrides, SiC and diamond, and their differences were worse than predicting none (1.04 against 0.54 J/m²). The dipole is unchecked. Where two metals' barriers were calculated to differ by 0.65 eV or more, the measured difference was typically a third of that, so a ranking of metals is the calculation's, and may not hold in real contacts. The 25 electron barriers that were calculated at 0.6 eV or less, with 1.5 eV or more for holes, were 0.5 eV too low on average. About a fifth of the library was added after this comparison: most of its magnets, ordered alloys and semimetals, every crystal of over 24 atoms, and those with Pr, Nd or a noble gas. Eleven electron barriers with those metals, seven of them Cr's, were then 0.77 eV off, or 0.43 without Cr on BN, which was 2.2 eV too low. Three more were stopped unfinished.", "properties": {"electron barrier": {"bar": "missed, with an error in a change of substrate of 0.63 eV, against a bar of 0.40 and 1.31 for predicting no change", "least_change_taken_as_resolved": "0.65 eV"}, "hole barrier": {"bar": "missed, with an error in a change of substrate of 0.80 eV, against a bar of 0.40 and 1.71 for predicting no change", "least_change_taken_as_resolved": "0.8 eV"}}, "failed": {"a barrier's change between two metals on one substrate": "an error of 0.44 eV, against a bar of 0.40 and 0.38 for predicting no change", "work of separation": "an error in a change of 1.04 J/m², against a bar of 0.45 and 0.54 for predicting no change"}}, "known_limit": "Against measurements of liquid metals on crystals with a gap, this method's works of separation did worse than predicting no change. They are those of ideal, clean faces, and can be many times the measured ones, above all on diamond, SiC and nitrides. Our DFT code often warns that a k-mesh, which is shifted off Γ, lacks the crystal's symmetry. For 107 bulk crystals with that warning, the HSE06 gaps were within 0.1 eV of VASP's. Its effect on the slabs is untested.", "warnings": ["Nothing tests how far the two crystals would react in time, or whether this interface could be grown. Other faces, endings or oxygen contents can give very different values."], "caution": "Some of these results are doubtful; see the notes after them.", "substrate": {"formula": "Ba3In2O6", "space_group": "I4/mmm", "lattice_lengths_A": [4.193, 4.193, 21.545], "face": "(001)", "cells_in_the_ending": 1, "outer_planes_before_relaxing": "O, Ba at 0.3 Å, In at 2.1 Å, O₂ at 2.5 Å", "on_the_relaxed_bare_face": "each element's outermost atom lies at a depth of 0.0 Å for O, 0.3 Å for Ba and 2.1 Å for In", "hse06_gap_eV": 2.12, "r2scan_rvv10_gap_without_spin_orbit_coupling_eV": 1.33, "spin_orbit_coupling_included": true, "bare_ionisation_energy_eV": 5.06, "bare_electron_affinity_eV": 2.94}, "film": {"formula": "YSe", "space_group": "Fm-3m", "lattice_lengths_A": [5.742, 5.742, 5.742], "face": "(100)", "cells_in_the_ending": 1, "outer_planes_before_relaxing": "YSe, YSe at 2.9 Å", "on_the_relaxed_bare_face": "each element's outermost atom lies at a depth of 0.0 Å for Se and 0.4 Å for Y", "note": "The lattice lengths are the unstrained crystal's, and the bare levels the strained film's.", "bare_work_function_eV": 2.56}, "fit": "1 cell of YSe(100) on 1 of Ba₃In₂O₆(001), with [01-1] along [010], in 17.6 Å² and 43 atoms; the film is strained by +3.3% and +3.3% in the plane and −0.7% along its normal", "values": {"electron_barrier_eV": -0.64, "hole_barrier_eV": 2.76, "work_of_separation_J_per_m2": 2.07, "shortest_distance_across_A": 2.12, "interface_dipole_eV": 0.26}, "standard_errors": {"electron_barrier_eV": 0.64, "hole_barrier_eV": 0.64, "interface_dipole_eV": 0.64}, "definitions": {"electron_barrier_eV": "The substrate's conduction edge less the Fermi level.", "hole_barrier_eV": "The Fermi level less the substrate's valence edge.", "work_of_separation_J_per_m2": "The energy to part the interface into two relaxed slabs, with the film still strained.", "shortest_distance_across_A": "The shortest distance between an atom of the substrate and one of the film.", "interface_dipole_eV": "How far joining raises the film's levels against the substrate's, from where a common vacuum level puts them.", "standard_errors": "Rough allowances for tied endings, a field in a slab, charge in r²SCAN's bands or a semimetal's gap on the k-mesh. They aren't statistical, and leave out the method's own error."}, "search": ["the learned potential PET-MAD, with D3's dispersion, relaxed 32 placings, and has a work of separation of 2.03 J/m² for this one", "Ba₃In₂O₆ ends, before relaxing and in one cell of its face, in O, Ba at 0.3 Å, In at 2.1 Å, O₂ at 2.5 Å", "YSe ends, before relaxing and in one cell of its face, in YSe, YSe at 2.9 Å"], "other_endings": [], "bonding": "shortest distance across 2.12 Å (Y–O, the film's atom first); contacts within 1.17 times their covalent radii and 0.7 Å of both atoms' shortest: Y–O 5.7 per nm² at 2.12 Å, Se–Ba 5.7 per nm² at 3.12 Å", "structure": {"cell_A": [[4.193, 0.0, 0.0], [0.0, 4.193, 0.0], [0.0, 0.0, 57.6]], "symbols": "O Ba In O O Ba O O In Ba O O Ba In O O Ba O O In Ba O O Ba In O O Ba O O In Ba O Y Se Y Se Y Se Y Se Y Se", "substrate_atoms": 33, "positions_from_the_learned_potential_A": [[2.09, 2.1, 6.74], [0.0, 4.19, 7.06], [2.1, 2.1, 8.8], [2.1, 0.0, 9.2], [4.19, 2.1, 9.2], [4.19, 4.19, 11.01], [2.1, 0.0, 12.82], [0.0, 2.1, 12.82], [2.1, 2.1, 13.22], [0.0, 0.0, 14.96], [2.1, 2.1, 15.3], [0.0, 0.0, 17.51], [2.1, 2.1, 17.85], [4.19, 4.19, 19.59], [0.0, 2.1, 19.98], [2.1, 0.0, 19.98], [2.1, 2.1, 21.79], [0.0, 2.1, 23.6], [2.1, 0.0, 23.6], [0.0, 0.0, 23.99], [2.1, 2.1, 25.74], [4.19, 4.19, 26.07], [2.1, 2.1, 28.28], [0.0, 0.0, 28.62], [2.1, 2.1, 30.36], [2.1, 0.0, 30.76], [0.0, 2.1, 30.76], [4.19, 0.0, 32.44], [2.09, 4.19, 34.48], [4.19, 2.09, 34.48], [2.09, 2.1, 34.7], [4.19, 4.19, 36.28], [2.09, 2.09, 36.9], [2.09, 2.08, 50.5], [4.18, 4.18, 50.86], [4.19, 4.18, 47.92], [2.09, 2.08, 47.8], [2.09, 2.09, 45.02], [4.19, 4.19, 45.02], [4.18, 4.18, 42.25], [2.08, 2.09, 42.08], [2.09, 2.09, 39.07], [4.18, 4.19, 39.39]], "relaxed_positions_A": [[2.09, 2.1, 6.74], [0.0, 4.19, 7.06], [2.1, 2.1, 8.8], [2.1, 0.0, 9.2], [4.19, 2.1, 9.2], [4.19, 4.19, 11.01], [2.1, 0.0, 12.82], [0.0, 2.1, 12.82], [2.1, 2.1, 13.22], [0.0, 0.0, 14.96], [2.1, 2.1, 15.3], [0.0, 0.0, 17.51], [2.1, 2.1, 17.85], [4.19, 4.19, 19.59], [0.0, 2.1, 19.98], [2.1, 0.0, 19.98], [2.1, 2.1, 21.79], [0.0, 2.1, 23.6], [2.1, 0.0, 23.6], [0.0, 0.0, 23.99], [2.1, 2.1, 25.74], [4.19, 4.19, 26.07], [2.1, 2.1, 28.28], [0.0, 0.0, 28.62], [2.1, 2.1, 30.36], [2.1, 0.0, 30.76], [0.0, 2.1, 30.76], [4.19, 0.0, 32.46], [2.1, 4.19, 34.47], [4.19, 2.1, 34.47], [2.1, 2.1, 34.68], [4.19, 4.19, 36.25], [2.09, 2.09, 36.94], [2.09, 2.09, 50.51], [4.19, 4.18, 50.86], [4.19, 4.18, 47.92], [2.09, 2.09, 47.81], [2.09, 2.09, 45.02], [4.19, 4.19, 45.02], [4.19, 4.19, 42.25], [2.09, 2.09, 42.09], [2.09, 2.09, 39.06], [4.19, 4.19, 39.37]], "largest_force_eV_per_A": 0.06}, "notes_on_the_results": {"warnings": ["The Fermi level has reached r²SCAN's own conduction band, whose carriers hold it back, so the barriers are less sure. The edges are read just behind the relaxed atoms.", "A negative barrier's size isn't reliable, since the edges were corrected after the charge had settled, and the k-mesh misses the band's extremum. It means that there is little or no barrier, and that the other is about the gap."]}, "run_times": ["structure search with the learned potential PET-MAD and D3 (43 atoms): 90 s on 16 vCPUs (Intel Xeon).", "r²SCAN+rVV10 potentials and edges of a bulk crystal in our DFT code (11 atoms): 12 s on 16 vCPUs (AMD EPYC).", "HSE06 band edges of a bulk crystal in our DFT code (11 atoms): 8 s on 16 vCPUs (AMD EPYC).", "r²SCAN+rVV10 relaxation of a slab in our DFT code, 3 runs (10 to 43 atoms): 21 to 209 s each on 16 vCPUs (AMD EPYC, Intel Xeon).", "r²SCAN+rVV10 single point of a slab in our DFT code, 3 runs (10 to 43 atoms): 13 to 97 s each on 16 vCPUs (AMD EPYC, Intel Xeon)."]}